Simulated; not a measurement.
{"formula": "Pm3AuO6", "space_group": "P-1", "property": "effective masses", "method": {"name": "r²SCAN without spin–orbit coupling or phonons, as the bare bands' conductivity masses, averaged over each edge's carriers at 300 K", "program": "Our DFT code and BoltzTraP2 26.3.1", "known_error": "We have no test on the edges of a gap that may lie between d levels, whose masses depend strongly on the functional."}, "notes": ["A carrier's mass is the harmonic mean over directions.", "The distance to the next band is the least at one k-point, among the states within 0.1 eV of the edge.", "Spin–orbit coupling on its heavy atoms can change the masses markedly.", "Real 4f levels, which are left out, can lie within the gap, and then take the place of a band edge.", "Values are capped at 50 mₑ. A heavier mass is only rough, and the interpolation's noise can make it far too light.", "Coordinates of k are in the reciprocal axes of the conventional cell.", "The remaining notes are on the crystal's structure and ground state.", "Pm is calculated as trivalent, with its 4f electrons held in the core, so their moment and levels are left out. Its PAW file is pslibrary's, regenerated with an added f projector that was set by agreement with VASP.", "The gap in r²SCAN is usually too narrow, but the 4f levels that are left out, above all Pr's and Tb's, can really lie inside a wide gap, and make the real one narrower still.", "The ground state's values with spin–orbit coupling are our DFT code's without it, plus the changes that VASP finds in r²SCAN, since our DFT code can't add it with our PAW files that hold 4f electrons in the core."], "caution": "Some of these results are doubtful; see the notes after them.", "values": {"electron_mass_mₑ": 1.9, "electron_masses_by_direction_mₑ": {"at 6° from b": 0.86, "at 7° from a": 2.6, "normal to the ab plane": "over 50"}, "electron_density_of_states_mass_mₑ": 3.8, "effective_density_of_conduction_states_at_300_K_per_cm3": 1.8e+20, "conduction_bottom_at": "zone-boundary point k = (0, 0.5, 0)", "distance_to_the_next_conduction_band_eV": 2.75, "hole_mass_mₑ": 2.0, "hole_masses_by_direction_mₑ": {"at 12° from the normal to the ab plane": 1.4, "at 11° from b": 1.8, "at 6° from a": 4.7}, "hole_density_of_states_mass_mₑ": 2.8, "effective_density_of_valence_states_at_300_K_per_cm3": 1.2e+20, "valence_top_at": "zone-boundary point k = (0, 0.5, −0.5)", "distance_to_the_next_valence_band_eV": 0.15}, "structure": {"cell": {"a": 3.774, "b": 5.659, "c": 7.086, "alpha": 90.95, "beta": 103.1, "gamma": 91.03}, "sites": [["Pm", "1a", 0, 0, 0], ["Pm", "2i", 0.3896, 0.4721, 0.7327], ["Au", "1b", 0, 0, 0.5], ["O", "2i", 0.1294, 0.7898, 0.2978], ["O", "2i", 0.1528, 0.2955, 0.38], ["O", "2i", 0.4852, 0.7446, 0.9814]], "relaxed_in": "r²SCAN", "starting_structure": "a guess, made by putting other elements into another crystal's structure, and relaxing or resizing it with learned potentials"}, "ground_state": {"method": "r²SCAN", "program": "our DFT code", "energy_above_hull_meV_per_atom": 0, "magnetic_order_without_4f_moments": "none"}, "notes_on_the_results": {"notes": ["Electrons, whose edge lies at the zone-boundary point k = (0, 0.5, 0): 0.86 mₑ at 6° from b, 2.56 at 7° from a and 91 normal to the ab plane, with a harmonic mean of 1.91. Their density-of-states mass, with all bands and valleys, is 3.78 mₑ. At the edge's own wavevector, the next band lies 3.18 eV higher. Among the states within 0.1 eV of the edge, that vertical distance falls to about 2.75 eV.", "HSE06 puts the conduction bottom at zone-boundary point k = (0, 0.5, −0.5), so the electrons' masses may differ from these."]}, "run_times": {"this_property": ["Our DFT code, r²SCAN single point with band energies, 5 runs (10 atoms, 72 k-points): from 7 s (bands at 178 k-points) to 15 s (bands at 320 k-points) on 16 vCPUs (Intel Xeon), summing to 49 s.", "BoltzTraP2, band interpolation and Boltzmann transport (10 atoms, 4 bands, 704 irreducible k-points): 14 s on 4 vCPUs (AMD EPYC).", "Together these used 14 vCPU-minutes."]}}